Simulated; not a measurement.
{"formula": "CdBi2", "space_group": "I4_122", "property": "plasma frequency and Fermi velocity", "method": {"name": "r²SCAN+rVV10", "program": "The DFT code and BoltzTraP2 26.3.1", "known_error": "In our tests on 28 metals, its plasma frequencies missed the measured ones by 13% in the median and were mostly too high, most of all in the magnets Fe and FeSn, at 1.7 and 2.6 times the measured."}, "notes": ["BoltzTraP2 interpolated the bands from 714 irreducible k-points. The sums over the Fermi surface are at 300 K, without spin–orbit coupling. The plasma frequency is Drude's, unscreened. All electrons are taken to have one mean free path λ, which isn't calculated. Correlations that make electrons heavier are left out."], "caution": "Some of these results are doubtful; see the notes after them.", "values": {"plasma_frequency_eV": 0.96, "rms_fermi_velocity_1e5_m_per_s": 3.93, "resistivity_times_mean_free_path_1e-16_ohm_m2": 258, "lowest_plasma_frequency_eV": 0.9, "highest_plasma_frequency_eV": 1.09, "resistivity_times_mean_free_path_along_best_axis_1e-16_ohm_m2": 243, "resistivity_times_mean_free_path_along_worst_axis_1e-16_ohm_m2": 266}, "structure": {"cell": {"a": 8.838, "c": 5.218}, "sites": [["Cd", "4a", 0, 0, 0], ["Bi", "8f", 0.468, 0.25, 0.125]], "relaxed_in": "r²SCAN+rVV10", "starting_structure": "a guess, made by putting other elements into another crystal's structure, and relaxing or resizing it with learned potentials"}, "ground_state": {"method": "r²SCAN+rVV10", "program": "dft", "energy_above_hull_meV_per_atom": 67, "magnetic_order": "none"}, "notes_on_the_results": {"notes": ["The plasma frequency is 0.90 eV in the ab plane and 1.09 along c, with a root mean square of 0.96. On their own k-mesh, these sums have 0.078 states per eV and atom at the Fermi level.", "The resistivity times λ is 266 × 10⁻¹⁶ Ω m² in the ab plane and 243 along c, with a harmonic mean of 258.", "In this method it has few carriers, whose number rests on a slight overlap of the bands, so these figures are only rough.", "The remaining notes are on the crystal's structure and ground state.", "Learned potentials relaxed some other structures of this formula and put them higher, and DFT didn't calculate them, so one may still be lower."]}, "run_times": {"this_property": ["r²SCAN+rVV10 single point with band energies (6 atoms, 256 k-points, bands at 46 k-points): 25 s on 4 vCPUs (AMD EPYC).", "r²SCAN+rVV10 single point with band energies, 6 runs (6 atoms, 256 k-points): from 12 s (bands at 120 k-points) to 28 s (bands at 714 k-points) on 16 vCPUs (AMD EPYC), summing to 98 s.", "BoltzTraP2, band interpolation and Boltzmann transport, 4 runs (6 atoms): from 3 s (4 bands, 120 irreducible k-points) to 7 s (5 bands, 714 irreducible k-points) on 4 vCPUs (AMD EPYC), summing to 17 s.", "Together these used 29 vCPU-minutes."]}}